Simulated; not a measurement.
{"material": "P-4m2 AlInAs₂(001) [zincblende (100)] on C2/m Ga₂O₃(100)", "family": "junctions of semiconductors and insulators", "design": {"substrate": "Ga2O3", "film": "AlInAs2", "fit": 1}, "method": "One abrupt interface between two stoichiometric slabs in vacuum, at 0 K, with the film strained to the substrate. Indices are on the axes of each space group's standard setting. Each crystal was relaxed beforehand in r²SCAN+rVV10 in VASP. The learned potential PET-MAD ranked its faces and endings, and with D3 chose the arrangement, and but for magnetic metals and some other magnets set the film's thinning and inner displacements and each slab's far face, which DFT holds as they are. r²SCAN+rVV10 in our DFT code (PAW, 480 eV, dipole correction) relaxed up to 6 Å on each side of the interface, and the same atoms of each slab alone, for up to three pairs of endings. The values are those of the pair with the highest work of separation less the cost of its two cuts, which is the potential's less what the bare slabs gain in DFT. Band edges are those of the unstrained bulk crystals in HSE06, plus any spin–orbit shift from r²SCAN in VASP, lined up by the atoms' potentials in each slab's middle, and followed to the interface along any field there.", "check_against_measurements": {"summary": "The valence offsets were compared with published measurements on 103 pairs, whatever face was measured, and the conduction offsets on 40, many of them derived from measured gaps. They were 0.91 and 0.93 eV off (root mean square). Half of the valence offsets were within 0.38 eV, but 19 missed by over 1 eV, and the worst by 3.9 eV. Sorted afterwards, those with a face that is said to be made neutral by a partly filled plane, or with a warning of a field, did no better than predicting no change, and those with a gap of over 6 eV were about 1.2 eV off. The work and the dipole are unchecked. About a fifth of the library was added after this comparison: most of its magnets, ordered alloys and semimetals, every crystal of over 24 atoms, and those with Pr, Nd or a noble gas.", "properties": {"valence offset": {"bar": "missed, with a mean error in a change of 0.92 eV, against a bar of 0.35 and 1.76 for predicting no change", "least_change_taken_as_resolved": "0.95 eV"}, "conduction offset": {"bar": "missed, with a mean error in a change of 0.70 eV, against a bar of 0.35 and 1.42 for predicting no change", "least_change_taken_as_resolved": "0.95 eV"}}}, "warnings": ["Under this face, AlInAs₂'s ordered cell has planes with unlike shares of In and Al, where a random alloy's are alike. So its bare levels and the values belong to this ordering and ending, and needn't be the alloy's.", "AlInAs₂ is a small ordered cell, which stands for a crystal whose mixed atoms are usually disordered. Its gap and band edges may differ from a random one's by a few tenths of an eV.", "Nothing tests how far the two crystals would react in time, or whether this interface could be grown. Other faces, endings or oxygen contents can give very different values."], "caution": "Some of these results are doubtful; see the notes after them.", "substrate": {"formula": "Ga2O3", "space_group": "C2/m", "lattice_lengths_A": [12.235, 3.04, 5.807], "face": "(100)", "cells_in_the_ending": 1, "outer_planes_before_relaxing": "GaO₂, Ga at 1.0 Å, O₂ at 2.1 Å", "on_the_relaxed_bare_face": "each element's outermost atom lies at a depth of 0.0 Å for O and 0.3 Å for Ga", "hse06_gap_eV": 4.17, "r2scan_rvv10_gap_without_spin_orbit_coupling_eV": 2.97, "spin_orbit_coupling_included": true, "bare_ionisation_energy_eV": 8.14, "bare_electron_affinity_eV": 3.97}, "film": {"formula": "AlInAs2", "space_group": "P-4m2", "lattice_lengths_A": [4.14, 4.14, 5.898], "face": "(001)", "cells_in_the_ending": 2, "outer_planes_before_relaxing": "In, As₂ at 1.6 Å, Al₂ at 2.9 Å", "on_the_relaxed_bare_face": "each element's outermost atom lies at a depth of 0.0 Å for In, 0.3 Å for As and 1.7 Å for Al", "note": "The lattice lengths are the unstrained crystal's, and the bare levels the strained film's.", "hse06_gap_eV": 1.4, "r2scan_rvv10_gap_without_spin_orbit_coupling_eV": 1.22, "spin_orbit_coupling_included": true, "bare_ionisation_energy_eV": 5.0, "bare_electron_affinity_eV": 3.6}, "fit": "2 cells of AlInAs₂(001) on 2 of Ga₂O₃(100), with [110] along [001], in 35.3 Å² and 112 atoms; the film is strained by +3.8% and −0.8% in the plane and −1.6% along its normal", "values": {"valence_offset_eV": 3.27, "conduction_offset_eV": 0.5, "work_of_separation_J_per_m2": 0.62, "shortest_distance_across_A": 2.26, "interface_dipole_eV": 0.14, "alignment": "staggered (type II), with the lower conduction edge in Ga₂O₃ and the higher valence edge in AlInAs₂"}, "standard_errors": {}, "definitions": {"valence_offset_eV": "The film's valence edge less the substrate's.", "conduction_offset_eV": "The film's conduction edge less the substrate's.", "work_of_separation_J_per_m2": "The energy to part the interface into two relaxed slabs, with the film still strained.", "shortest_distance_across_A": "The shortest distance between an atom of the substrate and one of the film.", "interface_dipole_eV": "How far joining raises the film's levels against the substrate's, from where a common vacuum level puts them."}, "search": ["the learned potential PET-MAD, with D3's dispersion, relaxed 32 placings, and has a work of separation of 0.61 J/m² for this one", "Ga₂O₃ ends, before relaxing and in one cell of its face, in GaO₂, Ga at 1.0 Å, O₂ at 2.1 Å", "AlInAs₂(001) is made neutral by a partly filled outer plane, and ends, before relaxing and in 2 cells of its face, in In, As₂ at 1.6 Å, Al₂ at 2.9 Å", "AlInAs₂'s indices are on its ordered cell's axes, and its (001) is the (100) face of its parent zincblende"], "other_endings": [], "bonding": "shortest distance across 2.26 Å (In–O, the film's atom first); contacts within 1.17 times their covalent radii and 0.7 Å of both atoms' shortest: In–O 2.8 per nm² at 2.26 Å", "structure": {"cell_A": [[0.0, 5.807, 0.0], [-6.079, 0.0, 0.0], [0.0, 0.0, 60.48]], "symbols": "O O Ga Ga O O Ga Ga O O O O Ga Ga O O Ga Ga O O O O Ga Ga O O Ga Ga O O O O Ga Ga O O Ga Ga O O O O Ga Ga O O Ga Ga O O O O Ga Ga O O Ga Ga O O O O Ga Ga O O Ga Ga O O O O Ga Ga O O Ga Ga O O In As As Al Al As As In In As As Al Al As As In In As As Al Al As As In In As As Al Al As As In", "substrate_atoms": 80, "positions_from_the_learned_potential_A": [[-1.52, 1.22, 7.69], [-1.52, 4.52, 7.71], [-3.04, 5.78, 7.97], [-1.52, 2.87, 8.57], [-3.04, 2.85, 9.63], [-3.04, 5.8, 9.86], [-1.52, 5.77, 10.87], [-0.0, 2.96, 11.58], [-1.52, 4.15, 11.71], [-1.52, 1.57, 11.78], [-3.04, 2.75, 13.6], [-0.0, 0.14, 13.69], [-1.52, 1.35, 13.77], [-3.04, 4.34, 14.58], [-1.52, 4.3, 15.61], [-1.52, 1.48, 15.7], [-3.04, 1.44, 16.74], [-1.52, 4.43, 17.55], [-3.04, 5.64, 17.63], [-3.04, 3.03, 17.71], [-1.52, 4.21, 19.54], [-1.52, 1.6, 19.63], [-3.04, 2.81, 19.71], [-1.52, 5.8, 20.52], [-3.04, 5.76, 21.56], [-3.04, 2.94, 21.64], [-1.52, 2.9, 22.68], [-0.0, 0.08, 23.49], [-1.52, 1.29, 23.57], [-1.52, 4.49, 23.65], [-3.03, 5.67, 25.49], [-0.01, 3.08, 25.58], [-1.52, 4.28, 25.65], [-3.01, 1.46, 26.42], [-1.51, 1.42, 27.5], [-1.52, 4.41, 27.62], [-3.05, 4.43, 28.65], [-1.57, 1.52, 29.45], [-3.06, 2.78, 29.49], [-3.08, 0.23, 29.58], [-4.56, 1.22, 7.69], [-4.56, 4.52, 7.71], [-0.0, 5.78, 7.97], [-4.56, 2.87, 8.57], [-0.0, 2.85, 9.63], [-0.0, 5.8, 9.86], [-4.56, 5.77, 10.87], [-3.04, 2.96, 11.58], [-4.56, 4.15, 11.71], [-4.56, 1.57, 11.78], [-6.08, 2.75, 13.6], [-3.04, 0.14, 13.69], [-4.56, 1.35, 13.77], [-6.08, 4.34, 14.58], [-4.56, 4.3, 15.61], [-4.56, 1.48, 15.7], [-6.08, 1.44, 16.74], [-4.56, 4.43, 17.55], [-6.08, 5.64, 17.63], [-6.08, 3.03, 17.71], [-4.56, 4.21, 19.54], [-4.56, 1.6, 19.63], [-6.08, 2.81, 19.71], [-4.56, 5.8, 20.52], [-6.08, 5.76, 21.56], [-6.08, 2.94, 21.64], [-4.56, 2.9, 22.68], [-3.04, 0.08, 23.49], [-4.56, 1.29, 23.57], [-4.56, 4.49, 23.65], [-0.01, 5.66, 25.49], [-3.03, 3.07, 25.58], [-4.56, 4.27, 25.64], [-0.03, 1.45, 26.41], [-4.57, 1.41, 27.41], [-4.56, 4.4, 27.59], [-6.07, 4.32, 28.61], [-4.52, 1.53, 29.26], [-6.06, 2.7, 29.54], [-6.03, 0.11, 29.65], [-2.98, 2.63, 52.79], [-4.76, 0.91, 52.6], [-1.21, 4.36, 52.61], [-6.03, 2.63, 51.21], [-2.99, 5.54, 51.19], [-4.5, 4.07, 49.85], [-1.47, 1.19, 49.85], [-2.99, 2.63, 48.27], [-6.03, 5.53, 48.27], [-4.51, 1.18, 46.7], [-1.47, 4.08, 46.7], [-6.03, 2.63, 45.37], [-2.99, 5.53, 45.37], [-4.51, 4.08, 44.04], [-1.47, 1.18, 44.04], [-2.99, 2.63, 42.47], [-6.03, 5.53, 42.47], [-4.51, 1.18, 40.89], [-1.47, 4.08, 40.89], [-6.03, 2.63, 39.57], [-2.99, 5.53, 39.57], [-4.51, 4.08, 38.24], [-1.47, 1.18, 38.24], [-2.99, 2.63, 36.66], [-6.03, 5.53, 36.66], [-4.51, 1.16, 35.11], [-1.47, 4.1, 35.1], [-6.02, 2.63, 33.78], [-2.99, 5.53, 33.73], [-4.25, 3.78, 32.43], [-1.65, 1.41, 32.36], [-5.98, 5.48, 31.84]], "relaxed_positions_A": [[-1.52, 1.22, 7.69], [-1.52, 4.52, 7.71], [-3.04, 5.78, 7.97], [-1.52, 2.87, 8.57], [-3.04, 2.85, 9.63], [-3.04, 5.8, 9.86], [-1.52, 5.77, 10.87], [-0.0, 2.96, 11.58], [-1.52, 4.15, 11.71], [-1.52, 1.57, 11.78], [-3.04, 2.75, 13.6], [0.0, 0.14, 13.69], [-1.52, 1.35, 13.77], [-3.04, 4.34, 14.58], [-1.52, 4.3, 15.61], [-1.52, 1.48, 15.7], [-3.04, 1.44, 16.74], [-1.52, 4.43, 17.55], [-3.04, 5.64, 17.63], [-3.04, 3.03, 17.71], [-1.52, 4.21, 19.54], [-1.52, 1.6, 19.63], [-3.04, 2.81, 19.71], [-1.52, 5.8, 20.52], [-3.04, 5.76, 21.56], [-3.04, 2.94, 21.64], [-1.52, 2.9, 22.68], [0.0, 0.08, 23.49], [-1.52, 1.29, 23.57], [-1.52, 4.49, 23.65], [-3.03, 5.67, 25.48], [-0.01, 3.07, 25.57], [-1.52, 4.28, 25.65], [-3.01, 1.46, 26.44], [-1.51, 1.42, 27.51], [-1.52, 4.41, 27.6], [-3.05, 4.42, 28.65], [-1.57, 1.51, 29.49], [-3.07, 2.77, 29.46], [-3.09, 0.23, 29.56], [-4.56, 1.22, 7.69], [-4.56, 4.52, 7.71], [-0.0, 5.78, 7.97], [-4.56, 2.87, 8.57], [-0.0, 2.85, 9.63], [-0.0, 5.8, 9.86], [-4.56, 5.77, 10.87], [-3.04, 2.96, 11.58], [-4.56, 4.15, 11.71], [-4.56, 1.57, 11.78], [-6.08, 2.75, 13.6], [-3.04, 0.14, 13.69], [-4.56, 1.35, 13.77], [-6.08, 4.34, 14.58], [-4.56, 4.3, 15.61], [-4.56, 1.48, 15.7], [-6.08, 1.44, 16.74], [-4.56, 4.43, 17.55], [-6.08, 5.64, 17.63], [-6.08, 3.03, 17.71], [-4.56, 4.21, 19.54], [-4.56, 1.6, 19.63], [-6.08, 2.81, 19.71], [-4.56, 5.8, 20.52], [-6.08, 5.76, 21.56], [-6.08, 2.94, 21.64], [-4.56, 2.9, 22.68], [-3.04, 0.08, 23.49], [-4.56, 1.29, 23.57], [-4.56, 4.49, 23.65], [-0.01, 5.66, 25.47], [-3.03, 3.07, 25.57], [-4.56, 4.27, 25.65], [-0.04, 1.46, 26.42], [-4.57, 1.42, 27.39], [-4.56, 4.39, 27.57], [-6.07, 4.33, 28.6], [-4.54, 1.52, 29.26], [-6.06, 2.7, 29.52], [-6.03, 0.12, 29.62], [-2.95, 2.62, 52.77], [-4.73, 0.9, 52.58], [-1.18, 4.35, 52.59], [-6.0, 2.62, 51.19], [-2.96, 5.52, 51.17], [-4.47, 4.06, 49.83], [-1.44, 1.18, 49.83], [-2.96, 2.62, 48.26], [-6.0, 5.52, 48.26], [-4.48, 1.16, 46.68], [-1.44, 4.07, 46.68], [-6.0, 2.62, 45.35], [-2.96, 5.52, 45.35], [-4.48, 4.07, 44.03], [-1.44, 1.16, 44.03], [-2.96, 2.62, 42.45], [-6.0, 5.52, 42.45], [-4.48, 1.16, 40.88], [-1.44, 4.07, 40.88], [-6.0, 2.62, 39.55], [-2.96, 5.52, 39.55], [-4.48, 4.07, 38.22], [-1.44, 1.16, 38.22], [-2.96, 2.62, 36.65], [-6.0, 5.52, 36.65], [-4.48, 1.15, 35.08], [-1.44, 4.09, 35.07], [-5.97, 2.64, 33.75], [-2.98, 5.5, 33.71], [-4.21, 3.76, 32.37], [-1.62, 1.4, 32.31], [-5.95, 5.46, 31.83]], "largest_force_eV_per_A": 0.058}, "notes_on_the_results": {"known_limit": "Our DFT code often warns that a k-mesh, which is shifted off Γ, lacks the crystal's symmetry. For 107 bulk crystals with that warning, the HSE06 gaps were within 0.1 eV of VASP's. Its effect on the slabs is untested. ", "warnings": ["AlInAs₂'s bare levels, and so the dipole, are those of its partly filled plane, and may be far from a real surface's. So may the line-up, where the crystals hardly bond.", "Alone, the slab of AlInAs₂ has rearranged, moving an atom of In by 1.2 Å, much as in the joined cell. Its bare levels are that slab's, and the work is measured against it."]}, "run_times": ["structure search with the learned potential PET-MAD and D3 (112 atoms): 177 s on 16 vCPUs (Intel Xeon).", "r²SCAN+rVV10 potentials and edges of a bulk crystal in our DFT code, 2 runs (4 to 10 atoms): 4 to 6 s each on 16 vCPUs (AMD EPYC).", "HSE06 band edges of a bulk crystal in our DFT code, 2 runs (4 to 10 atoms): 7 to 10 s each on 16 vCPUs (AMD EPYC).", "r²SCAN+rVV10 relaxation of a slab in our DFT code, 3 runs (32 to 112 atoms): 51 to 721 s each on 16 vCPUs (AMD EPYC).", "r²SCAN+rVV10 single point of a slab in our DFT code, 3 runs (32 to 112 atoms): 21 to 119 s each on 16 vCPUs (AMD EPYC, Intel Xeon)."]}